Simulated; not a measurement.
{"material": "Pmmn Ag₃Sn(100) on I4₁/a AgTcO₄(101)", "family": "metals on semiconductors and insulators", "design": {"substrate": "AgTcO4", "film": "Ag3Sn", "fit": 1}, "method": "One abrupt interface between two stoichiometric slabs in vacuum, at 0 K, with the film strained to the substrate. Indices are on the axes of each space group's standard setting. Each crystal was relaxed beforehand in r²SCAN+rVV10 in VASP. The learned potential PET-MAD ranked its faces and endings, and with D3 chose the arrangement, and but for magnetic metals and some other magnets set the film's thinning and inner displacements and each slab's far face, which DFT holds as they are. r²SCAN+rVV10 in our DFT code (PAW, 480 eV, dipole correction) relaxed up to 6 Å on each side of the interface, and the same atoms of each slab alone, for up to three pairs of endings. The values are those of the pair with the highest work of separation less the cost of its two cuts, which is the potential's less what the bare slabs gain in DFT. Band edges are those of the unstrained bulk crystals in HSE06, plus any spin–orbit shift from r²SCAN in VASP, lined up by the atoms' potentials in each slab's middle, and followed to the interface along any field there.", "check_against_measurements": {"summary": "The barriers were compared with published measurements on 249 pairs, whatever face was measured and with a pair's two barriers related by its measured gap, and were 0.45 eV off for electrons and 0.53 for holes (root mean square), with the largest misses on wide gaps. Their differences between two substrates under one metal beat predicting none, though for electrons only narrowly without the gaps of over 5 eV, but those between two metals on one substrate didn't: they were 0.44 eV off against 0.38, though 70% of those measured at 0.2 eV or more had the right sign. The works were compared with those of 62 pairs, mostly from liquid drops on ceramics or glass and then raised by 28% (the median by which the solid metals' calculated surface energies exceed their liquids' measured surface tensions), and were 0.76 J/m² too high on average, most of all on nitrides, SiC and diamond, and their differences were worse than predicting none (1.04 against 0.54 J/m²). The dipole is unchecked. Where two metals' barriers were calculated to differ by 0.65 eV or more, the measured difference was typically a third of that, so a ranking of metals is the calculation's, and may not hold in real contacts. The 25 electron barriers that were calculated at 0.6 eV or less, with 1.5 eV or more for holes, were 0.5 eV too low on average. About a fifth of the library was added after this comparison: most of its magnets, ordered alloys and semimetals, every crystal of over 24 atoms, and those with Pr, Nd or a noble gas. Eleven electron barriers with those metals, seven of them Cr's, were then 0.77 eV off, or 0.43 without Cr on BN, which was 2.2 eV too low. Three more were stopped unfinished.", "properties": {"electron barrier": {"bar": "missed, with an error in a change of substrate of 0.63 eV, against a bar of 0.40 and 1.31 for predicting no change", "least_change_taken_as_resolved": "0.65 eV"}, "hole barrier": {"bar": "missed, with an error in a change of substrate of 0.80 eV, against a bar of 0.40 and 1.71 for predicting no change", "least_change_taken_as_resolved": "0.8 eV"}}, "failed": {"a barrier's change between two metals on one substrate": "an error of 0.44 eV, against a bar of 0.40 and 0.38 for predicting no change", "work of separation": "an error in a change of 1.04 J/m², against a bar of 0.45 and 0.54 for predicting no change"}}, "warnings": ["Nothing tests how far the two crystals would react in time, or whether this interface could be grown. Other faces, endings or oxygen contents can give very different values."], "caution": "Some of these results are doubtful; see the notes after them.", "substrate": {"formula": "AgTcO4", "space_group": "I4_1/a", "lattice_lengths_A": [5.227, 5.227, 11.446], "face": "(101)", "cells_in_the_ending": 1, "outer_planes_before_relaxing": "AgO, O at 0.5 Å, O at 0.9 Å, TcO at 1.3 Å", "on_the_relaxed_bare_face": "each element's outermost atom lies at a depth of 0.0 Å for O, 0.4 Å for Ag and 1.1 Å for Tc", "hse06_gap_eV": 2.52, "r2scan_rvv10_gap_without_spin_orbit_coupling_eV": 1.58, "spin_orbit_coupling_included": true, "bare_ionisation_energy_eV": 7.31, "bare_electron_affinity_eV": 4.79}, "film": {"formula": "Ag3Sn", "space_group": "Pmmn", "lattice_lengths_A": [4.764, 6.022, 5.165], "face": "(100)", "cells_in_the_ending": 1, "outer_planes_before_relaxing": "Ag₃Sn, Ag₃Sn at 2.4 Å", "on_the_relaxed_bare_face": "each element's outermost atom lies at a depth of 0.0 Å for Sn and 0.2 Å for Ag", "note": "The lattice lengths are the unstrained crystal's, and the bare levels the strained film's.", "bare_work_function_eV": 4.48}, "fit": "2 cells of Ag₃Sn(100) on 2 of AgTcO₄(101), with [001] along [010], in 65.8 Å² and 160 atoms; the film is strained by +4.5% and +1.2% in the plane and −2.6% along its normal", "values": {"electron_barrier_eV": 0.26, "hole_barrier_eV": 2.25, "work_of_separation_J_per_m2": 0.98, "shortest_distance_across_A": 2.34, "interface_dipole_eV": -0.58}, "standard_errors": {"electron_barrier_eV": 0.2, "hole_barrier_eV": 0.2, "interface_dipole_eV": 0.2}, "definitions": {"electron_barrier_eV": "The substrate's conduction edge less the Fermi level.", "hole_barrier_eV": "The Fermi level less the substrate's valence edge.", "work_of_separation_J_per_m2": "The energy to part the interface into two relaxed slabs, with the film still strained.", "shortest_distance_across_A": "The shortest distance between an atom of the substrate and one of the film.", "interface_dipole_eV": "How far joining raises the film's levels against the substrate's, from where a common vacuum level puts them.", "standard_errors": "Rough allowances for tied endings, a field in a slab, charge in r²SCAN's bands or a semimetal's gap on the k-mesh. They aren't statistical, and leave out the method's own error."}, "search": ["the learned potential PET-MAD, with D3's dispersion, relaxed 32 placings of 2 pairs of endings, and has a work of separation of 0.99 J/m² for this one", "AgTcO₄ ends, before relaxing and in one cell of its face, in AgO, O at 0.5 Å, O at 0.9 Å, TcO at 1.3 Å", "Ag₃Sn ends, before relaxing and in one cell of its face, in Ag₃Sn, Ag₃Sn at 2.4 Å"], "other_endings": ["in the same DFT with AgTcO₄ ending in O, TcO at 1.4 Å, O at 2.2 Å, AgO at 2.6 Å, which ranks 0.41 J/m² behind: electron barrier 0.18 eV, hole barrier 2.33 eV, dipole −1.72 eV and work of separation 0.60 J/m², with a bare ionisation energy of 8.53 eV for AgTcO₄ and Sn–O nearest across (its joined cell's furthest atom, of Ag, moved 1.09 Å; less sure, for charge in r²SCAN's own bands)"], "bonding": "shortest distance across 2.34 Å (Ag–O, the film's atom first); contacts within 1.17 times their covalent radii and 0.7 Å of both atoms' shortest: Ag–O 3.0 per nm² at 2.34–2.39 Å, Sn–Ag 3.0 per nm² at 2.69–2.70 Å, Ag–Ag 6.1 per nm² at 2.79–2.99 Å", "structure": {"cell_A": [[5.227, 0.0, 0.0], [0.0, 12.583, 0.0], [0.0, 0.0, 48.0]], "symbols": "Ag O O O Tc O O Tc O O O Ag Ag O O O Tc O O Tc O O O Ag Ag O O O Tc O O Tc O O O Ag Ag O O O Tc O O Tc O O O Ag Ag O O O Tc O O Tc O O O Ag Ag O O O Tc O O Tc O O O Ag Ag O O O Tc O O Tc O O O Ag Ag O O O Tc O O Tc O O O Ag Ag O O O Tc O O Tc O O O Ag Ag O O O Tc O O Tc O O O Ag Ag Ag Ag Sn Ag Ag Ag Sn Ag Ag Ag Sn Ag Ag Ag Sn Ag Ag Ag Sn Ag Ag Ag Sn Ag Ag Ag Sn Ag Ag Ag Sn Ag Ag Ag Sn Ag Ag Ag Sn", "substrate_atoms": 120, "positions_from_the_learned_potential_A": [[5.21, 5.51, 7.23], [1.43, 3.67, 6.82], [3.08, 1.43, 7.13], [0.54, 0.53, 7.74], [2.51, 2.87, 7.88], [3.87, 3.89, 8.19], [1.42, 5.24, 9.14], [5.19, 0.22, 9.32], [1.72, 2.48, 9.38], [4.38, 1.58, 10.01], [3.9, 6.0, 10.32], [5.16, 3.86, 10.5], [2.56, 1.35, 11.63], [1.39, 5.56, 11.83], [3.34, 3.6, 12.18], [0.73, 2.75, 12.57], [2.61, 4.98, 12.89], [3.84, 6.17, 13.16], [4.0, 1.2, 13.82], [0.0, 2.38, 14.08], [1.88, 4.62, 14.41], [4.5, 3.77, 14.8], [1.23, 1.81, 15.15], [0.0, 6.07, 15.27], [2.61, 3.47, 16.46], [4.0, 1.44, 16.58], [3.34, 5.77, 16.93], [0.73, 4.92, 17.32], [0.0, 0.86, 17.65], [1.23, 2.05, 17.91], [4.0, 3.37, 18.57], [0.0, 4.55, 18.84], [4.5, 0.49, 19.17], [4.5, 5.94, 19.55], [1.23, 3.98, 19.9], [2.61, 1.95, 20.03], [2.61, 5.64, 21.21], [4.0, 3.61, 21.34], [0.73, 1.65, 21.69], [3.34, 0.8, 22.07], [0.0, 3.03, 22.4], [1.23, 4.22, 22.67], [4.0, 5.54, 23.33], [2.61, 0.43, 23.59], [4.5, 2.67, 23.92], [1.88, 1.82, 24.31], [1.22, 6.15, 24.69], [2.6, 4.1, 24.78], [5.23, 1.46, 25.97], [3.98, 5.72, 26.1], [0.74, 3.77, 26.47], [3.33, 2.85, 26.9], [5.2, 5.14, 27.18], [3.85, 0.07, 27.56], [1.34, 1.36, 28.23], [2.57, 2.57, 28.42], [4.41, 4.74, 28.66], [1.79, 3.96, 29.1], [3.72, 2.06, 29.61], [0.18, 12.52, 29.61], [2.6, 11.8, 7.23], [4.04, 9.96, 6.82], [0.46, 7.72, 7.13], [3.15, 6.83, 7.74], [5.12, 9.16, 7.88], [1.26, 10.18, 8.19], [4.03, 11.53, 9.14], [2.57, 6.51, 9.32], [4.34, 8.77, 9.38], [1.76, 7.87, 10.01], [1.28, 12.29, 10.32], [2.55, 10.15, 10.5], [5.18, 7.64, 11.63], [4.01, 11.85, 11.83], [0.73, 9.89, 12.18], [3.34, 9.04, 12.57], [0.0, 11.28, 12.89], [1.23, 12.46, 13.16], [1.39, 7.49, 13.82], [2.61, 8.67, 14.08], [4.5, 10.91, 14.41], [1.88, 10.06, 14.8], [3.84, 8.1, 15.15], [2.61, 12.36, 15.27], [0.0, 9.76, 16.46], [1.39, 7.73, 16.58], [0.73, 12.06, 16.93], [3.34, 11.21, 17.32], [2.61, 7.16, 17.65], [3.84, 8.34, 17.91], [1.39, 9.66, 18.57], [2.61, 10.84, 18.84], [1.88, 6.79, 19.17], [1.88, 12.23, 19.55], [3.84, 10.27, 19.9], [0.0, 8.24, 20.03], [0.0, 11.93, 21.21], [1.39, 9.9, 21.34], [3.34, 7.94, 21.69], [0.73, 7.09, 22.07], [2.61, 9.33, 22.4], [3.84, 10.51, 22.67], [1.39, 11.83, 23.33], [0.0, 6.72, 23.59], [1.88, 8.96, 23.92], [4.5, 8.11, 24.31], [3.83, 12.45, 24.68], [0.02, 10.41, 24.78], [2.61, 7.76, 25.94], [1.42, 12.04, 26.15], [3.41, 10.09, 26.45], [0.75, 9.13, 26.87], [2.65, 11.45, 27.2], [1.17, 6.35, 27.52], [3.9, 7.69, 28.16], [5.18, 8.84, 28.36], [1.89, 11.01, 28.68], [4.48, 10.24, 29.06], [1.07, 8.26, 29.56], [2.51, 6.26, 29.5], [3.89, 9.13, 40.9], [1.34, 7.49, 40.93], [1.34, 10.77, 40.93], [3.91, 12.28, 41.18], [0.48, 12.28, 38.64], [3.13, 7.49, 38.66], [3.13, 10.77, 38.66], [0.56, 9.13, 38.67], [3.93, 9.13, 36.33], [1.37, 7.56, 36.33], [1.36, 10.7, 36.33], [3.94, 12.27, 36.33], [0.48, 12.27, 34.05], [3.15, 7.51, 34.03], [3.07, 10.71, 34.05], [0.53, 9.14, 33.99], [3.85, 9.15, 31.77], [1.38, 7.54, 31.79], [1.26, 10.75, 31.68], [3.76, 12.2, 31.71], [3.89, 2.84, 40.9], [1.34, 1.2, 40.93], [1.34, 4.48, 40.93], [3.91, 5.99, 41.18], [0.48, 5.99, 38.64], [3.13, 1.2, 38.66], [3.13, 4.48, 38.66], [0.56, 2.84, 38.67], [3.93, 2.84, 36.33], [1.37, 1.27, 36.33], [1.36, 4.41, 36.33], [3.94, 5.98, 36.33], [0.57, 5.97, 34.05], [3.16, 1.26, 34.01], [3.13, 4.44, 34.0], [0.58, 2.87, 33.99], [4.03, 2.9, 31.77], [1.35, 1.27, 31.79], [1.43, 4.47, 31.63], [4.07, 5.96, 31.69]], "relaxed_positions_A": [[5.21, 5.51, 7.23], [1.43, 3.67, 6.82], [3.08, 1.43, 7.13], [0.54, 0.53, 7.74], [2.51, 2.87, 7.88], [3.87, 3.89, 8.19], [1.42, 5.24, 9.14], [5.19, 0.22, 9.32], [1.72, 2.48, 9.38], [4.38, 1.58, 10.01], [3.9, 6.0, 10.32], [5.16, 3.86, 10.5], [2.56, 1.35, 11.63], [1.39, 5.56, 11.83], [3.34, 3.6, 12.18], [0.73, 2.75, 12.57], [2.61, 4.98, 12.89], [3.84, 6.17, 13.16], [4.0, 1.2, 13.82], [0.0, 2.38, 14.08], [1.88, 4.62, 14.41], [4.5, 3.77, 14.8], [1.23, 1.81, 15.15], [0.0, 6.07, 15.27], [2.61, 3.47, 16.46], [4.0, 1.44, 16.58], [3.34, 5.77, 16.93], [0.73, 4.92, 17.32], [0.0, 0.86, 17.65], [1.23, 2.05, 17.91], [4.0, 3.37, 18.57], [0.0, 4.55, 18.84], [4.5, 0.49, 19.17], [4.5, 5.94, 19.55], [1.23, 3.98, 19.9], [2.61, 1.95, 20.03], [2.61, 5.64, 21.21], [4.0, 3.61, 21.34], [0.73, 1.65, 21.69], [3.34, 0.8, 22.07], [0.0, 3.03, 22.4], [1.23, 4.22, 22.67], [4.0, 5.54, 23.33], [2.61, 0.43, 23.59], [4.5, 2.67, 23.92], [1.88, 1.82, 24.31], [1.22, 6.15, 24.67], [2.61, 4.1, 24.79], [5.22, 1.48, 25.99], [3.98, 5.75, 26.08], [0.73, 3.77, 26.43], [3.32, 2.86, 26.87], [5.2, 5.15, 27.16], [3.85, 0.08, 27.52], [1.34, 1.37, 28.25], [2.57, 2.58, 28.4], [4.43, 4.75, 28.63], [1.79, 3.98, 29.06], [3.72, 2.08, 29.59], [0.16, 12.5, 29.6], [2.6, 11.8, 7.23], [4.04, 9.96, 6.82], [0.46, 7.72, 7.13], [3.15, 6.83, 7.74], [5.12, 9.16, 7.88], [1.26, 10.18, 8.19], [4.03, 11.53, 9.14], [2.57, 6.51, 9.32], [4.34, 8.77, 9.38], [1.76, 7.87, 10.01], [1.28, 12.29, 10.32], [2.55, 10.15, 10.5], [5.18, 7.64, 11.63], [4.01, 11.85, 11.83], [0.73, 9.89, 12.18], [3.34, 9.04, 12.57], [0.0, 11.28, 12.89], [1.23, 12.46, 13.16], [1.39, 7.49, 13.82], [2.61, 8.67, 14.08], [4.5, 10.91, 14.41], [1.88, 10.06, 14.8], [3.84, 8.1, 15.15], [2.61, 12.36, 15.27], [0.0, 9.76, 16.46], [1.39, 7.73, 16.58], [0.73, 12.06, 16.93], [3.34, 11.21, 17.32], [2.61, 7.16, 17.65], [3.84, 8.34, 17.91], [1.39, 9.66, 18.57], [2.61, 10.84, 18.84], [1.88, 6.79, 19.17], [1.88, 12.23, 19.55], [3.84, 10.27, 19.9], [0.0, 8.24, 20.03], [0.0, 11.93, 21.21], [1.39, 9.9, 21.34], [3.34, 7.94, 21.69], [0.73, 7.09, 22.07], [2.61, 9.33, 22.4], [3.84, 10.51, 22.67], [1.39, 11.83, 23.33], [0.0, 6.72, 23.59], [1.88, 8.96, 23.92], [4.5, 8.11, 24.31], [3.84, 12.45, 24.67], [0.02, 10.41, 24.79], [2.6, 7.78, 25.96], [1.42, 12.08, 26.12], [3.39, 10.1, 26.42], [0.75, 9.15, 26.83], [2.65, 11.47, 27.18], [1.18, 6.35, 27.49], [3.9, 7.7, 28.13], [5.17, 8.86, 28.33], [1.88, 11.03, 28.65], [4.46, 10.26, 29.02], [1.06, 8.29, 29.53], [2.53, 6.27, 29.49], [3.88, 9.12, 40.92], [1.34, 7.48, 40.94], [1.33, 10.76, 40.94], [3.91, 12.27, 41.2], [0.47, 12.27, 38.66], [3.12, 7.48, 38.68], [3.13, 10.77, 38.68], [0.55, 9.12, 38.69], [3.92, 9.12, 36.35], [1.36, 7.55, 36.35], [1.36, 10.69, 36.35], [3.94, 12.27, 36.35], [0.49, 12.25, 34.08], [3.14, 7.51, 34.04], [3.09, 10.69, 34.06], [0.56, 9.14, 33.96], [3.81, 9.16, 31.75], [1.37, 7.51, 31.76], [1.27, 10.77, 31.67], [3.77, 12.2, 31.73], [3.88, 2.83, 40.92], [1.34, 1.19, 40.94], [1.33, 4.47, 40.94], [3.91, 5.98, 41.2], [0.47, 5.98, 38.66], [3.12, 1.19, 38.68], [3.13, 4.47, 38.68], [0.55, 2.83, 38.69], [3.92, 2.83, 36.35], [1.36, 1.26, 36.35], [1.36, 4.4, 36.35], [3.94, 5.98, 36.35], [0.55, 5.97, 34.06], [3.17, 1.28, 34.02], [3.13, 4.44, 34.02], [0.62, 2.85, 33.97], [4.01, 2.92, 31.76], [1.33, 1.22, 31.78], [1.42, 4.49, 31.62], [4.05, 5.98, 31.7]], "largest_force_eV_per_A": 0.017}, "notes_on_the_results": {"known_limit": "Against measurements of liquid metals on crystals with a gap, this method's works of separation did worse than predicting no change. They are those of ideal, clean faces, and can be many times the measured ones, above all on diamond, SiC and nitrides. Our DFT code often warns that a k-mesh, which is shifted off Γ, lacks the crystal's symmetry. For 107 bulk crystals with that warning, the HSE06 gaps were within 0.1 eV of VASP's. Its effect on the slabs is untested. ", "warnings": ["The Fermi level has reached r²SCAN's own conduction band, whose carriers hold it back, so the barriers are less sure. The edges are read just behind the relaxed atoms."]}, "run_times": ["structure search with the learned potential PET-MAD and D3 (160 atoms): 455 s on 16 vCPUs (AMD EPYC).", "r²SCAN+rVV10 potentials and edges of a bulk crystal in our DFT code (12 atoms): 7 s on 16 vCPUs (AMD EPYC).", "HSE06 band edges of a bulk crystal in our DFT code (12 atoms): 22 s on 16 vCPUs (Intel Xeon).", "r²SCAN+rVV10 relaxation of a slab in our DFT code, 5 runs (40 to 160 atoms): 61 to 1,386 s each on 16 vCPUs (AMD EPYC, Intel Xeon).", "r²SCAN+rVV10 single point of a slab in our DFT code, 2 runs (160 atoms): 295 to 386 s each on 60 vCPUs (AMD EPYC, Intel Xeon).", "r²SCAN+rVV10 single point of a slab in our DFT code, 3 runs (40 to 120 atoms): 58 to 457 s each on 16 vCPUs (Intel Xeon)."]}